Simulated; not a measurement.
{"series": "Wet etching by peracetic acid with HF, as an oxidant, with 3 further water molecules: Si(SiH₃)–H, with H or OH on the centre", "what_changes": "the number of OH groups on the centre", "about": "These values are gathered from the members' own records, and the series may have further members that aren't given here. A pair of members is compared in the methods that have both. The methods disagree on it if two put it in opposite orders, each by more than any stated margin, and it's otherwise too close to tell if one is within that margin. Signs are counted likewise. A percentage is null where the mean size is within the margin. Agreement between methods doesn't show that they're right.", "quantities": [{"quantity": "the free-energy barrier at 25 °C, in kJ/mol, as the largest rise from the separate reactants, their complex or an intermediate", "methods_and_checks": ["Each cluster is a free molecule, whose name gives the bond that breaks after a dash, or as atoms 1 and 2 of its SMILES, and one step's rate isn't a film's etch rate. The functionals' values are def2-TZVPD single points by PySCF 2.15.1, in SMD water unless another continuum is named, on B3LYP-D4's structures, which a learned potential proposed, and with B3LYP-D4's vibrations. Any CCSD(T) is Psi4 1.11's DLPNO, with MP2's correction to the basis limit and ωB97M-V's solvation. The separate reactants are the cluster alone, and the etchant with its waters, each at 1 mol/L but for water, which is pure. Every method's barrier is along the path whose top is the lowest found by ωB97M-V, though it may start from a minimum beside that path, and every method's highest free energy is on that same path, which needn't be the lowest by the other methods. These calculations missed their check against measurements. ωB97M-V's barriers are 13 kJ/mol (17%) off on average for molecules in water, and order 49 of 53 clearly different pairs rightly, but its differences are about as far off as the measured ones are large. Against films' etch rates it's 27 kJ/mol (30%) off for Si, Ge and their compounds, and 44 (54%) too low for metals' oxides. It orders only 24 of 35 clear pairs of films rightly, and wrongly makes nitride faster than silica in dilute HF, and Ge slower than Si in H₂O₂.", "In our oxidations by peroxides, ωB97M-V is on average 14 kJ/mol (about 12% of the barrier) above CCSD(T) at 100 highest saddles whose O–O is over 1.7 Å, by up to 49, but on average level with it at 292 shorter ones. So a barrier with a long O–O is probably too high, and its choice between two mechanisms with unlike O–O lengths is unreliable.", "The products' complex is the lowest oxidised form that was found, which may lie further steps beyond the last saddle.", "The etchant's parts start together, and the cost of bringing them together from a dilute bath is left out."], "members": [{"member": "SiH₂(SiH₃)–H", "note": "Oxidation in one step. Its zero leaves out the coming together of C₂H₄O₃ and HF from a dilute bath, whose free energy is +7 kJ/mol by ωB97M-V at 1 mol/L, from three waters round each. Its record lists a doubt.", "ωB97M-V": 139.4, "PBE0-D3(BJ)": 124.2, "LC-ωPBE-D3(BJ)": 156.2, "ωB97M-V in C-PCM": 150.3}, {"member": "Si(SiH₃)(OH)₂–H", "note": "Oxidation in several steps. Its zero leaves out the coming together of C₂H₄O₃ and HF from a dilute bath, whose free energy is +7 kJ/mol by ωB97M-V at 1 mol/L, from three waters round each.", "ωB97M-V": 102.6, "PBE0-D3(BJ)": 81.3, "r²SCAN-D4": 49.0, "LC-ωPBE-D3(BJ)": 116.4, "ωB97M-V in C-PCM": 108.9}]}, {"quantity": "the path's highest free energy above the separate reactants at 25 °C, in kJ/mol", "methods_and_checks": ["Each cluster is a free molecule, whose name gives the bond that breaks after a dash, or as atoms 1 and 2 of its SMILES, and one step's rate isn't a film's etch rate. The functionals' values are def2-TZVPD single points by PySCF 2.15.1, in SMD water unless another continuum is named, on B3LYP-D4's structures, which a learned potential proposed, and with B3LYP-D4's vibrations. Any CCSD(T) is Psi4 1.11's DLPNO, with MP2's correction to the basis limit and ωB97M-V's solvation. The separate reactants are the cluster alone, and the etchant with its waters, each at 1 mol/L but for water, which is pure. Every method's barrier is along the path whose top is the lowest found by ωB97M-V, though it may start from a minimum beside that path, and every method's highest free energy is on that same path, which needn't be the lowest by the other methods. These calculations missed their check against measurements. ωB97M-V's barriers are 13 kJ/mol (17%) off on average for molecules in water, and order 49 of 53 clearly different pairs rightly, but its differences are about as far off as the measured ones are large. Against films' etch rates it's 27 kJ/mol (30%) off for Si, Ge and their compounds, and 44 (54%) too low for metals' oxides. It orders only 24 of 35 clear pairs of films rightly, and wrongly makes nitride faster than silica in dilute HF, and Ge slower than Si in H₂O₂.", "In our oxidations by peroxides, ωB97M-V is on average 14 kJ/mol (about 12% of the barrier) above CCSD(T) at 100 highest saddles whose O–O is over 1.7 Å, by up to 49, but on average level with it at 292 shorter ones. So a barrier with a long O–O is probably too high, and its choice between two mechanisms with unlike O–O lengths is unreliable.", "The products' complex is the lowest oxidised form that was found, which may lie further steps beyond the last saddle.", "The etchant's parts start together, and the cost of bringing them together from a dilute bath is left out."], "members": [{"member": "SiH₂(SiH₃)–H", "ωB97M-V": 139.4, "PBE0-D3(BJ)": 124.2, "LC-ωPBE-D3(BJ)": 156.2, "ωB97M-V in C-PCM": 150.3}, {"member": "Si(SiH₃)(OH)₂–H", "ωB97M-V": 102.6, "PBE0-D3(BJ)": 81.3, "r²SCAN-D4": 49.0, "LC-ωPBE-D3(BJ)": 116.4, "ωB97M-V in C-PCM": 108.9}]}]}